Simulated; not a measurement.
{"formula": "Y2NiSi3", "space_group": "P6/mmm", "property": "orbital make-up of the electronic states", "method": {"name": "r²SCAN, with Löwdin's projections of the states", "program": "our DFT code", "known_error": "In our tests on 61 crystals, our DFT code and VASP agreed within 0.05 eV on a centre and 1 point on a share nine times in ten, but another choice of orbitals often changes a share by 10 to 60% of itself, and typically moves a centre by 0.1 eV, or by 0.3 for an early metal's d and 0.7 for a metal's p."}, "notes": ["Our DFT code projects the states on free atoms' orbitals, made orthogonal by Löwdin's method, and our own script averages over energy, so counts and shares are approximate.", "A shell's centre is the mean energy of the middle 80% of its filled states, over all its element's atoms, and its marks are the means around their 10% and 90% points. Its count includes its share of the bonds, so a formally empty shell has one too.", "Energies are from the Fermi level, and states are counted down to −12 eV, or −17 for Y 4d and Si 3p. A shell may have gaps between its marks, so its centre is a mean and needn't be a level. Weight in a distant band can pull a mark far out, and the centre too.", "Densities of states are of both spins, and are converged to about 5%, except beside narrow peaks and in dips. Those at the Fermi level are averaged over about 0.1 eV, so beside a steep edge they take in its tail.", "The rest of the states lies in shells that aren't named, such as most elements' outer s, or in no orbital, as between the atoms. Most metals' empty p shells aren't projected on, so their neighbours' counts and shares take in part of that weight.", "The d shell of Y is wide enough to take in part of the neighbours' states, so its weight in the filled states and at the Fermi level can be too high."], "values": {"filled_shells": {"Y 4d": {"electrons_per_atom": 2.2, "centre_eV": -2.62, "lower_mark_eV": -7.8, "upper_mark_eV": -0.4}, "Ni 3d": {"electrons_per_atom": 8.9, "centre_eV": -2.22, "lower_mark_eV": -3.6, "upper_mark_eV": -1.2}, "Si 3p": {"electrons_per_atom": 3.0, "centre_eV": -3.55, "lower_mark_eV": -7.3, "upper_mark_eV": -1.2}}, "states_at_the_fermi_level_per_eV_per_atom": 0.37, "mean_states_per_eV_per_atom_in_ranges_from_the_fermi_level": {"−1.5 to 0 eV": 0.52, "−0.3 to 0 eV": 0.34, "0 to 0.3 eV": 0.38, "0 to 1.5 eV": 0.3}, "shares_at_the_fermi_level_percent": {"Y 4d": 55, "Si 3p": 18, "Ni 3d": 17, "the rest": 10}, "states_at_the_fermi_level_per_eV_per_atom_of_its_element": {"Y 4d": 0.61, "Ni 3d": 0.37, "Si 3p": 0.13}}, "structure": {"cell": {"a": 7.912, "c": 4.083}, "sites": [["Y", "1a", 0, 0, 0], ["Y", "3f", 0.5, 0, 0], ["Ni", "2d", "1/3", "2/3", 0.5], ["Si", "6m", 0.1716, 0.3432, 0.5]], "relaxed_in": "r²SCAN", "starting_structure": "a guess, made by putting other elements into another crystal's structure, and relaxing or resizing it with learned potentials"}, "ground_state": {"method": "r²SCAN", "program": "our DFT code", "energy_above_hull_meV_per_atom": 0, "magnetic_order": "none"}, "notes_on_the_results": {"notes": ["Within 1.5 eV of the Fermi level the density of states, per eV and atom and averaged over about 0.1 eV, is highest (1.21) at the lower end of that range. Within 1.5 eV of the Fermi level it is lowest (0.20) at +1.00 eV."]}, "run_times": {"this_property": ["Our DFT code, r²SCAN single point with density of states (12 atoms, 225 k-points, 1,600-point k-mesh for the density of states): 17 s on 16 vCPUs (AMD EPYC)."]}}